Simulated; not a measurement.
{"material": "P4/nmm LaSF(001) on Pm-3m KZnF₃(100)", "family": "junctions of semiconductors and insulators", "design": {"substrate": "KZnF3", "film": "LaSF", "fit": 1}, "method": "One abrupt interface between two stoichiometric slabs in vacuum, at 0 K, with the film strained to the substrate. Indices are on the axes of each space group's standard setting. Each crystal was relaxed beforehand in r²SCAN+rVV10 in VASP. The learned potential PET-MAD ranked its faces and endings, and with D3 chose the arrangement, and but for magnetic metals and some other magnets set the film's thinning and inner displacements and each slab's far face, which DFT holds as they are. r²SCAN+rVV10 in our DFT code (PAW, 480 eV, dipole correction) relaxed up to 6 Å on each side of the interface, and the same atoms of each slab alone, for up to three pairs of endings. The values are those of the pair with the highest work of separation less the cost of its two cuts, which is the potential's less what the bare slabs gain in DFT. Band edges are those of the unstrained bulk crystals in HSE06, plus any spin–orbit shift from r²SCAN in VASP, lined up by the atoms' potentials in each slab's middle, and followed to the interface along any field there.", "check_against_measurements": {"summary": "The valence offsets were compared with published measurements on 103 pairs, whatever face was measured, and the conduction offsets on 40, many of them derived from measured gaps. They were 0.91 and 0.93 eV off (root mean square). Half of the valence offsets were within 0.38 eV, but 19 missed by over 1 eV, and the worst by 3.9 eV. Sorted afterwards, those with a face that is said to be made neutral by a partly filled plane, or with a warning of a field, did no better than predicting no change, and those with a gap of over 6 eV were about 1.2 eV off. The work and the dipole are unchecked. About a fifth of the library was added after this comparison: most of its magnets, ordered alloys and semimetals, every crystal of over 24 atoms, and those with Pr, Nd or a noble gas.", "properties": {"valence offset": {"bar": "missed, with a mean error in a change of 0.92 eV, against a bar of 0.35 and 1.76 for predicting no change", "least_change_taken_as_resolved": "0.95 eV"}, "conduction offset": {"bar": "missed, with a mean error in a change of 0.70 eV, against a bar of 0.35 and 1.42 for predicting no change", "least_change_taken_as_resolved": "0.95 eV"}}}, "warnings": ["Nothing tests how far the two crystals would react in time, or whether this interface could be grown. Other faces, endings or oxygen contents can give very different values."], "substrate": {"formula": "KZnF3", "space_group": "Pm-3m", "lattice_lengths_A": [4.034, 4.034, 4.034], "face": "(100)", "cells_in_the_ending": 1, "outer_planes_before_relaxing": "ZnF₂, KF at 2.0 Å", "on_the_relaxed_bare_face": "each element's outermost atom lies at a depth of 0.0 Å for F, 0.1 Å for Zn and 2.0 Å for K", "hse06_gap_eV": 6.38, "r2scan_rvv10_gap_without_spin_orbit_coupling_eV": 4.61, "spin_orbit_coupling_included": true, "bare_ionisation_energy_eV": 8.42, "bare_electron_affinity_eV": 2.04}, "film": {"formula": "LaSF", "space_group": "P4/nmm", "lattice_lengths_A": [4.039, 4.039, 6.932], "face": "(001)", "cells_in_the_ending": 1, "outer_planes_before_relaxing": "S, La at 0.8 Å, F₂ at 2.4 Å", "on_the_relaxed_bare_face": "each element's outermost atom lies at a depth of 0.0 Å for S, 0.9 Å for La and 2.5 Å for F", "note": "The lattice lengths are the unstrained crystal's, and the bare levels the strained film's.", "hse06_gap_eV": 2.35, "r2scan_rvv10_gap_without_spin_orbit_coupling_eV": 1.82, "spin_orbit_coupling_included": true, "bare_ionisation_energy_eV": 7.01, "bare_electron_affinity_eV": 4.66}, "fit": "1 cell of LaSF(001) on 1 of KZnF₃(100), with [010] along [010], in 16.3 Å² and 43 atoms; the film is strained by −0.1% and −0.1% in the plane and +0.2% along its normal", "values": {"valence_offset_eV": 1.87, "conduction_offset_eV": -2.15, "work_of_separation_J_per_m2": 0.9, "shortest_distance_across_A": 2.39, "interface_dipole_eV": 0.47, "alignment": "straddling (type I), with the lower conduction edge in LaSF and the higher valence edge in LaSF"}, "standard_errors": {}, "definitions": {"valence_offset_eV": "The film's valence edge less the substrate's.", "conduction_offset_eV": "The film's conduction edge less the substrate's.", "work_of_separation_J_per_m2": "The energy to part the interface into two relaxed slabs, with the film still strained.", "shortest_distance_across_A": "The shortest distance between an atom of the substrate and one of the film.", "interface_dipole_eV": "How far joining raises the film's levels against the substrate's, from where a common vacuum level puts them."}, "search": ["the learned potential PET-MAD, with D3's dispersion, relaxed 32 placings of 2 pairs of endings, and has a work of separation of 0.92 J/m² for this one", "KZnF₃ ends, before relaxing and in one cell of its face, in ZnF₂, KF at 2.0 Å", "LaSF ends, before relaxing and in one cell of its face, in S, La at 0.8 Å, F₂ at 2.4 Å"], "other_endings": ["in the same DFT with KZnF₃ ending in KF, ZnF₂ at 2.0 Å, which ranks 0.44 J/m² behind: valence offset +1.86 eV, conduction offset −2.16 eV, dipole +1.87 eV and work of separation 0.46 J/m², with a bare ionisation energy of 7.01 eV for KZnF₃ and S–K nearest across (its joined cell's furthest atom, of K, moved 0.36 Å)"], "bonding": "shortest distance across 2.39 Å (S–Zn, the film's atom first); contacts within 1.17 times their covalent radii and 0.7 Å of both atoms' shortest: S–Zn 6.1 per nm² at 2.39 Å, La–F 6.1 per nm² at 2.56 Å", "structure": {"cell_A": [[4.034, 0.0, 0.0], [0.0, 4.034, 0.0], [0.0, 0.0, 53.76]], "symbols": "K F Zn F F K F Zn F F K F Zn F F K F Zn F F K F Zn F F S La F F La S S La F F La S S La F F La S", "substrate_atoms": 25, "positions_from_the_learned_potential_A": [[4.03, 4.03, 7.48], [2.01, 2.02, 7.31], [2.01, 2.02, 9.3], [4.03, 2.01, 9.34], [2.01, 4.03, 9.34], [4.03, 4.03, 11.37], [2.02, 2.02, 11.33], [2.02, 2.02, 13.35], [0.0, 2.02, 13.35], [2.02, 0.0, 13.35], [0.0, 0.0, 15.36], [2.02, 2.02, 15.36], [2.02, 2.02, 17.38], [0.0, 2.02, 17.38], [2.02, 0.0, 17.38], [0.0, 0.0, 19.4], [2.02, 2.02, 19.4], [2.02, 2.02, 21.41], [4.03, 2.02, 21.4], [2.02, 4.03, 21.42], [0.01, 4.02, 23.35], [2.01, 2.02, 23.45], [1.98, 2.01, 25.46], [4.01, 2.01, 25.07], [1.48, 4.03, 25.96], [0.83, 4.03, 46.45], [2.85, 2.01, 45.55], [0.84, 2.01, 43.94], [2.85, 4.03, 43.94], [0.83, 4.03, 42.33], [2.85, 2.01, 41.51], [0.84, 4.03, 39.4], [2.85, 2.01, 38.58], [0.84, 2.01, 36.98], [2.85, 4.03, 36.98], [0.84, 4.03, 35.39], [2.85, 2.01, 34.56], [0.84, 4.03, 32.45], [2.85, 2.01, 31.63], [0.83, 2.01, 30.03], [2.86, 4.02, 30.04], [0.89, 4.02, 28.41], [2.86, 2.01, 27.71]], "relaxed_positions_A": [[4.03, 4.03, 7.48], [2.01, 2.02, 7.31], [2.01, 2.02, 9.3], [4.03, 2.01, 9.34], [2.01, 4.03, 9.34], [4.03, 4.03, 11.37], [2.02, 2.02, 11.33], [2.02, 2.02, 13.35], [0.0, 2.02, 13.35], [2.02, 0.0, 13.35], [0.0, 0.0, 15.36], [2.02, 2.02, 15.36], [2.02, 2.02, 17.38], [0.0, 2.02, 17.38], [2.02, 0.0, 17.38], [0.0, 0.0, 19.4], [2.02, 2.02, 19.4], [2.02, 2.02, 21.41], [4.03, 2.02, 21.39], [2.02, 4.03, 21.41], [0.01, 4.03, 23.36], [2.01, 2.02, 23.43], [1.99, 2.01, 25.46], [4.01, 2.01, 25.04], [1.48, 4.03, 25.93], [0.84, 4.03, 46.45], [2.85, 2.01, 45.55], [0.84, 2.01, 43.94], [2.86, 4.02, 43.94], [0.84, 4.03, 42.33], [2.86, 2.01, 41.51], [0.84, 4.03, 39.4], [2.86, 2.01, 38.58], [0.84, 2.01, 36.98], [2.86, 4.03, 36.98], [0.84, 4.03, 35.39], [2.86, 2.01, 34.56], [0.84, 4.03, 32.45], [2.86, 2.01, 31.63], [0.83, 2.01, 30.03], [2.86, 4.03, 30.04], [0.88, 4.03, 28.42], [2.85, 2.01, 27.69]], "largest_force_eV_per_A": 0.024}, "run_times": ["structure search with the learned potential PET-MAD and D3 (43 atoms): 158 s on 16 vCPUs (AMD EPYC).", "r²SCAN+rVV10 potentials and edges of a bulk crystal in our DFT code, 2 runs (5 to 6 atoms): 6 to 9 s each on 16 vCPUs (AMD EPYC, Intel Xeon).", "HSE06 band edges of a bulk crystal in our DFT code, 2 runs (5 to 6 atoms): 7 to 19 s each on 16 vCPUs (AMD EPYC, Intel Xeon).", "r²SCAN+rVV10 relaxation of a slab in our DFT code, 5 runs (18 to 43 atoms): 14 to 182 s each on 16 vCPUs (AMD EPYC, Intel Xeon).", "r²SCAN+rVV10 single point of a slab in our DFT code, 5 runs (18 to 43 atoms): 11 to 50 s each on 16 vCPUs (AMD EPYC, Intel Xeon)."]}